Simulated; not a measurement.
{"formula": "CdPtCl6", "space_group": "P-31c", "property": "lattice thermal conductivity", "of": {"temperature_K": 600}, "method": {"name": "the phonons' Boltzmann equation with three-phonon, four-phonon and isotope scattering, and wave-like tunnelling between branches, on forces from r²SCAN+rVV10", "program": "The DFT code, phono3py 4.13 and FourPhonon 1.3, with our own scripts for the force constants", "known_error": "Our test against measurement left out runs that failed such a check."}, "notes": ["The crystal is taken as perfectly ordered, and any mixing of its elements on one kind of site, as in a solid solution, would usually lower the conductivity, and greatly if their masses differ widely.", "Wavevectors q are in the reciprocal axes of the conventional cell.", "The values leave out spin–orbit coupling.", "The remaining notes are on the crystal's structure and ground state.", "In our tests on compounds of Rh, Ir, Pd, Pt or Au with oxygen or a halogen, the gap in r²SCAN+rVV10 was typically 30 to 50% narrower than HSE06's, which may itself be too wide."], "caution": "Some of these results are doubtful; see the notes after them.", "structure": {"cell": {"a": 6.354, "c": 11.331}, "sites": [["Cd", "2a", 0, 0, 0.25], ["Pt", "2c", "1/3", "2/3", 0.25], ["Cl", "12i", 0.0357, 0.3687, 0.1295]], "relaxed_in": "r²SCAN+rVV10", "starting_structure": "a guess, made by putting other elements into another crystal's structure, and relaxing or resizing it with learned potentials"}, "values": {"conductivity_W_per_m_K": null}, "ground_state": {"method": "r²SCAN+rVV10", "program": "dft", "energy_above_hull_meV_per_atom": 0, "magnetic_order": "none"}, "notes_on_the_results": {"notes": ["The conductivity isn't settled, since much of the heat would pass by tunnelling between modes, which this method overestimates in a crystal of weakly bound layers, chains or molecules.", "The solution itself came to 0.69 W/(m K), as a mean over directions. That and the figures below may be far off, and count as no values. The force constants were fitted to the forces in 84 randomly displaced supercells, with Born charges found by perturbation theory with r²SCAN.", "By direction, the solution came to 0.86 W/(m K) in the plane of a and b, and 0.34 along c. The lowest isn't settled, since much of it is tunnelling between modes, which this method overestimates across weakly bound layers or chains.", "The heat capacity is 1.64 MJ/(m³ K). In displacements as large as classical thermal motion's, the cubic forces are 24% of the harmonic ones. The strongest bonds set that figure, which says little of a loosely held atom. Over all the modes, most of which carry little heat, the phonons' widths are on average 6.1% of their frequencies, and would be 3.5% without four-phonon scattering. Four-phonon collisions make 33% of the scattering of those that carry the heat.", "Half of the heat is carried by phonons below 26 cm⁻¹, and nine tenths below 62, in a spectrum that reaches 338 and whose widest gap runs from 253 to 308. Half is carried by free paths of over 11 nm, in modes that hold 0.86% of the heat capacity. Half is carried by phonons that are faster than 1.5 km/s, and half by those that live longer than 6.5 ps. These medians follow whichever modes still carry the heat, so more scattering can raise them.", "By frequency, in steps of 20 cm⁻¹ from zero, the shares of the heat are 24, 52, 13, 3, 2 and 3%, with 2% above 120. By branch, counted from the lowest at each wavevector, the first 6 carry 17, 21, 26, 9, 9 and 4%, and the other 42 together 14%.", "These are the 8 modes with the largest shares of the heat on this mesh of 405 wavevectors, each with its number of equivalent wavevectors, its frequency, speed and lifetime, and their joint share: branch 3 at q = (1/9, 0, 0), ×6, 21 cm⁻¹, 3.1 km/s, 27 ps, 13.6%; branch 2 at q = (1/9, 0, 0), ×6, 11 cm⁻¹, 1.6 km/s, 33 ps, 4.4%; branch 2 at q = (1/9, 0, 1/5), ×12, 14 cm⁻¹, 1.6 km/s, 18 ps, 3.9%; branch 1 at q = (1/9, 0, 1/5), ×12, 12 cm⁻¹, 1.5 km/s, 19 ps, 3.8%; branch 3 at q = (1/9, 0, 1/5), ×12, 23 cm⁻¹, 2.2 km/s, 8.2 ps, 3.7%; branch 5 at q = (2/9, 0, 1/5), ×12, 42 cm⁻¹, 2.6 km/s, 4.9 ps, 2.3%; branch 2 at q = (1/9, 1/9, 0), ×6, 19 cm⁻¹, 1.6 km/s, 21 ps, 2.0%; branch 3 at q = (0, 0, 1/5), ×2, 14 cm⁻¹, 2.3 km/s, 24 ps, 1.9%. The modes nearest Γ also stand for the longer waves that the mesh misses, so their shares, and those of the lowest frequencies, depend on the mesh. The four-phonon rates are sampled at random, so the lifetime and share of a mode that is scattered mostly that way can be far off.", "It would be 54% higher without four-phonon scattering, the same with one isotope of each element, and 2% lower by relaxation times, which treat every collision as resisting the flow. Tunnelling between modes gives 21% of it, or 0.14 W/(m K), which is left out of the shares of the heat above. Our own correction for the longest sound waves, which phono3py's mesh samples poorly, gives 12% of the conductivity. In grains of 100 nm, whose walls scatter every phonon, it is 0.59 W/(m K), or 86% as much. That includes 0.14 W/(m K) of tunnelling, which was calculated again with the walls' scattering added to the modes' widths. Of the heat in those grains, tunnelling aside, half is carried below 29 cm⁻¹ and nine tenths below 65, and the lowest three branches carry 58%. Tunnelling isn't calculated again for the mean values without four-phonon scattering and with one isotope of each element, but is held at 0.14 W/(m K).", "By the fitted force constants, the lowest optical mode at Γ is 24 cm⁻¹, moving the atoms mostly perpendicular to c, with 39% of its kinetic energy on Cl, 38% on Pt and 22% on Cd; and the lowest mode of the waves that double the cell, at A, is 16 cm⁻¹, moving the atoms mostly perpendicular to c, with 40% of its kinetic energy on Cl, 38% on Pt and 22% on Cd. Under 40 cm⁻¹ the fit can be off by tens of cm⁻¹, and can hide a weak instability. A mode can be low because its atoms are heavy, so these shares needn't show which atom is held most loosely.", "At 600 K its phonons are strongly damped. Heat then also shifts their frequencies, which is left out, and can change the value by a third or more.", "A separate calculation of its harmonic spectrum, by frozen waves, found no imaginary mode at its own wavevectors."]}, "run_times": {"this_property": ["Drawing of randomly displaced supercells: 1 s on 4 vCPUs (AMD EPYC).", "r²SCAN+rVV10 single point, 84 runs: from 5 s (48 atoms, 4 k-points) to 33 s (80 atoms, 4 k-points) on 16 vCPUs, summing to 14 min.", "r²SCAN+rVV10 single point, 4 runs: from 17 s (64 atoms, 1 k-point) to 26 s (48 atoms, 2 k-points) on 4 vCPUs (Intel Xeon), summing to 89 s.", "r²SCAN DFPT permittivity and Born charges with their ground state (16 atoms, 48 k-points, further k-points of its own for the field's response): 11 s on 16 vCPUs (AMD EPYC).", "phono3py and FourPhonon, phonon Boltzmann transport with three-phonon scattering and randomly sampled four-phonon processes, after a fit of force constants to given forces (16 atoms, 405 three-phonon q-points): 2.8 min on 16 vCPUs (AMD EPYC).", "Together these used 4.6 vCPU-hours."]}}